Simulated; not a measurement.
{"formula": "La6AgAl5", "space_group": "Cmmm", "property": "Bader charges", "method": {"name": "r²SCAN, with Bader's analysis of the density", "program": "our DFT code", "known_error": "In our tests on over 100 crystals, our DFT code's and VASP's mean charges of an element differed by 0.01 e in the median, and by about 0.3 e at most, in perchlorates, where our DFT code's match a calculation with all the electrons."}, "notes": ["A Bader charge is not an oxidation state: in a salt it's usually smaller, and in an alloy it also counts how the atoms share the space.", "Our own script averages the atoms' charges, and gives any maximum of the density on a bond between two like atoms of a non-metal or metalloid to those atoms.", "Electrons between the atoms, as in an electride, count as an atom's unless the density has a maximum there."], "structure": {"cell": {"a": 5.392, "b": 16.193, "c": 7.687}, "sites": [["La", "4k", 0, 0, 0.2494], ["La", "8n", 0, 0.3341, 0.2511], ["Ag", "2b", 0.5, 0, 0], ["Al", "2c", 0.5, 0, 0.5], ["Al", "4i", 0, 0.1665, 0], ["Al", "4j", 0, 0.1663, 0.5]], "relaxed_in": "r²SCAN", "starting_structure": "a guess, made by putting other elements into a known structure and scaling its cell"}, "values": {"mean_charges_e": {"La": 1.14, "Ag": -1.07, "Al": -1.16}, "mean_basin_volumes_Å3": {"La": 25.5, "Ag": 28.8, "Al": 30.8}}, "ground_state": {"method": "r²SCAN", "program": "our DFT code", "energy_above_hull_meV_per_atom": 87, "magnetic_order": "none"}, "run_times": {"this_property": ["Our DFT code, r²SCAN single point with Bader charges (12 atoms, 270 k-points): 13 s on 16 vCPUs (AMD EPYC)."]}}